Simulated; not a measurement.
{"formula": "Rb2TaPd3S6", "space_group": "Fmmm", "property": "Bader charges", "method": {"name": "r²SCAN, with Bader's analysis of the density", "program": "our DFT code", "known_error": "In our tests on over 100 crystals, our DFT code's and VASP's mean charges of an element differed by 0.01 e in the median, and by about 0.3 e at most, in perchlorates, where our DFT code's match a calculation with all the electrons."}, "notes": ["Sites are numbered by element in the order of the structure's list, and are given only where an element's atoms differ by 0.05 e or more.", "A Bader charge is not an oxidation state: in a salt it's usually smaller, and in an alloy it also counts how the atoms share the space.", "Our own script averages the atoms' charges, and gives any maximum of the density on a bond between two like atoms of a non-metal or metalloid to those atoms.", "Electrons between the atoms, as in an electride, count as an atom's unless the density has a maximum there.", "The values leave out spin–orbit coupling."], "values": {"mean_charges_e": {"Rb": 0.85, "Pd": 0.26, "Ta": 2.1, "S": -0.76}, "charges_of_unlike_sites_e": {"Rb1": 0.82, "Rb2": 0.88}, "mean_basin_volumes_Å3": {"Rb": 29.0, "Pd": 19.6, "Ta": 12.0, "S": 26.9}}, "structure": {"cell": {"a": 9.553, "b": 14.644, "c": 16.631}, "sites": [["Rb", "8f", 0.25, 0.25, 0.25], ["Rb", "8h", 0, 0.1832, 0], ["Pd", "8g", 0.3318, 0, 0], ["Pd", "16n", 0.1664, 0, 0.1646], ["Ta", "8i", 0, 0, 0.3342], ["S", "16m", 0, 0.1041, 0.2164], ["S", "32p", 0.1731, 0.1054, 0.3938]], "relaxed_in": "r²SCAN", "starting_structure": "a guess, made by putting other elements into another crystal's structure, and relaxing or resizing it with learned potentials"}, "ground_state": {"method": "r²SCAN", "program": "our DFT code", "energy_above_hull_meV_per_atom": 7, "magnetic_order": "none"}, "notes_on_the_results": {"notes": ["The remaining notes are on the crystal's structure and ground state.", "The ground state's Fermi level lies about 0.5 eV above a gap of about 1.1 eV, with 2 electrons between them for every 24 atoms."]}, "run_times": {"this_property": ["Our DFT code, r²SCAN single point with Bader charges (24 atoms, 189 k-points): 19 s on 16 vCPUs (AMD EPYC)."]}}